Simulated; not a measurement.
{"series": "Adsorption of compounds of Mo on Ge(100)-(2×1), with one OH and one H on each dimer, and every OH on the same side of the row", "what_changes": "the ligands", "about": "These values are gathered from the members' own records, and the series may have further members that aren't given here. A pair of members is compared in the methods that have both. The methods disagree on it if two put it in opposite orders, each by more than any stated margin, and it's otherwise too close to tell if one is within that margin. Signs are counted likewise. A percentage is null where the mean size is within the margin. Agreement between methods doesn't show that they're right.", "quantities": [{"quantity": "adsorption energy, in eV", "methods_and_checks": ["Plane-wave PAW DFT, with one adsorbate in a periodic slab's cell. A learned potential proposed the poses, r²SCAN+rVV10 relaxed the best, and the other functionals took its lowest structure, which they relaxed again on metals and left as it was elsewhere, so another form may be lower in them. Each value is for the lowest structure found in which the adsorbate stays whole, counted from the clean slab and the free adsorbate, and is negative for binding. A member that reacted in every start, or in effect in its lowest structure, is missing. Reactions weren't searched for and no barrier was calculated, so a member with no remark on a lower product may be only metastable too. Members can also differ in their cell, as each one's coverage shows, and unlike surfaces in their slab's thickness and in how fully they're ended."], "members": [{"member": "MoO2Cl2", "note": "0.8 per nm²; Mo bonded to the surface's O at 2.19 Å, hydrogen-bonded, reaching below the outermost atoms; its class is unchecked against measurements", "r²SCAN+rVV10": -1.18, "rev-vdW-DF2": -1.04, "RPBE-D3": -0.94, "HSE06-D3": -1.27, "ωB97M-V": -1.17}, {"member": "MoCl5", "note": "0.8 per nm²; Mo bonded to the surface's O at 1.81 Å, hydrogen-bonded, with 1 O–H bond of the slab opened; its class is unchecked against measurements", "r²SCAN+rVV10": -2.1, "rev-vdW-DF2": -1.95, "RPBE-D3": -1.81, "HSE06-D3": -2.28, "ωB97M-V": -2.31}, {"member": "MoF6", "note": "0.8 per nm²; Mo bonded to the surface's O at 2.12 Å, hydrogen-bonded; its class is unchecked against measurements; its own record has a doubt", "r²SCAN+rVV10": -0.94, "rev-vdW-DF2": -0.73, "RPBE-D3": -0.41, "HSE06-D3": -0.75}, {"member": "Mo(CO)6", "note": "0.8 per nm²; no bond to the surface, reaching below the outermost atoms; its class is unchecked against measurements", "r²SCAN+rVV10": -0.6, "rev-vdW-DF2": -0.49, "RPBE-D3": -0.51, "HSE06-D3": -0.67, "ωB97M-V": -0.66}], "agreement": {"margin": 0.05, "all methods": {"on_each_member's_sign": {"agree": 4, "disagree": 0}, "on_each_pair's_order": {"agree": 5, "disagree": 1}}, "rev-vdW-DF2 against r²SCAN+rVV10": {"on_each_member's_sign": {"agree": 4, "disagree": 0}, "on_each_pair's_order": {"agree": 6, "disagree": 0}, "mean_difference": 0.152, "mean_absolute_difference_as_percent_of_the_mean_size": 12.7, "mean_absolute_difference_in_changes_between_members_as_percent_of_their_mean_size": 6.5}, "RPBE-D3 against r²SCAN+rVV10": {"on_each_member's_sign": {"agree": 4, "disagree": 0}, "on_each_pair's_order": {"agree": 5, "disagree": 1}, "mean_difference": 0.287, "mean_absolute_difference_as_percent_of_the_mean_size": 23.9, "mean_absolute_difference_in_changes_between_members_as_percent_of_their_mean_size": 28.9}, "HSE06-D3 against r²SCAN+rVV10": {"on_each_member's_sign": {"agree": 4, "disagree": 0}, "on_each_pair's_order": {"agree": 6, "disagree": 0}, "mean_difference": -0.0375, "mean_absolute_difference_as_percent_of_the_mean_size": 11.0, "mean_absolute_difference_in_changes_between_members_as_percent_of_their_mean_size": 23.8}, "ωB97M-V against r²SCAN+rVV10": {"on_each_member's_sign": {"agree": 3, "disagree": 0}, "on_each_pair's_order": {"agree": 3, "disagree": 0}, "mean_difference": -0.0867, "mean_absolute_difference_as_percent_of_the_mean_size": 7.2, "mean_absolute_difference_in_changes_between_members_as_percent_of_their_mean_size": 14.7}}}]}